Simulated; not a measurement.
{"material": "Pm-3m MgAu(110) on R-3c AlF₃(01-12)", "family": "metals on semiconductors and insulators", "design": {"substrate": "AlF3", "film": "MgAu", "fit": 1}, "method": "One abrupt interface between two stoichiometric slabs in vacuum, at 0 K, with the film strained to the substrate. Indices are on the axes of each space group's standard setting. Each crystal was relaxed beforehand in r²SCAN+rVV10 in VASP. The learned potential PET-MAD ranked its faces and endings, and with D3 chose the arrangement, and but for magnetic metals and some other magnets set the film's thinning and inner displacements and each slab's far face, which DFT holds as they are. r²SCAN+rVV10 in our DFT code (PAW, 480 eV, dipole correction) relaxed up to 6 Å on each side of the interface, and the same atoms of each slab alone, for up to three pairs of endings. The values are those of the pair with the highest work of separation less the cost of its two cuts, which is the potential's less what the bare slabs gain in DFT. Band edges are those of the unstrained bulk crystals in HSE06, plus any spin–orbit shift from r²SCAN in VASP, lined up by the atoms' potentials in each slab's middle, and followed to the interface along any field there.", "check_against_measurements": {"summary": "The barriers were compared with published measurements on 249 pairs, whatever face was measured and with a pair's two barriers related by its measured gap, and were 0.45 eV off for electrons and 0.53 for holes (root mean square), with the largest misses on wide gaps. Their differences between two substrates under one metal beat predicting none, though for electrons only narrowly without the gaps of over 5 eV, but those between two metals on one substrate didn't: they were 0.44 eV off against 0.38, though 70% of those measured at 0.2 eV or more had the right sign. The works were compared with those of 62 pairs, mostly from liquid drops on ceramics or glass and then raised by 28% (the median by which the solid metals' calculated surface energies exceed their liquids' measured surface tensions), and were 0.76 J/m² too high on average, most of all on nitrides, SiC and diamond, and their differences were worse than predicting none (1.04 against 0.54 J/m²). The dipole is unchecked. Where two metals' barriers were calculated to differ by 0.65 eV or more, the measured difference was typically a third of that, so a ranking of metals is the calculation's, and may not hold in real contacts. The 25 electron barriers that were calculated at 0.6 eV or less, with 1.5 eV or more for holes, were 0.5 eV too low on average. About a fifth of the library was added after this comparison: most of its magnets, ordered alloys and semimetals, every crystal of over 24 atoms, and those with Pr, Nd or a noble gas. Eleven electron barriers with those metals, seven of them Cr's, were then 0.77 eV off, or 0.43 without Cr on BN, which was 2.2 eV too low. Three more were stopped unfinished.", "properties": {"electron barrier": {"bar": "missed, with an error in a change of substrate of 0.63 eV, against a bar of 0.40 and 1.31 for predicting no change", "least_change_taken_as_resolved": "0.65 eV"}, "hole barrier": {"bar": "missed, with an error in a change of substrate of 0.80 eV, against a bar of 0.40 and 1.71 for predicting no change", "least_change_taken_as_resolved": "0.8 eV"}}, "failed": {"a barrier's change between two metals on one substrate": "an error of 0.44 eV, against a bar of 0.40 and 0.38 for predicting no change", "work of separation": "an error in a change of 1.04 J/m², against a bar of 0.45 and 0.54 for predicting no change"}}, "known_limit": "Against measurements of liquid metals on crystals with a gap, this method's works of separation did worse than predicting no change. They are those of ideal, clean faces, and can be many times the measured ones, above all on diamond, SiC and nitrides. Our DFT code often warns that a k-mesh, which is shifted off Γ, lacks the crystal's symmetry. For 107 bulk crystals with that warning, the HSE06 gaps were within 0.1 eV of VASP's. Its effect on the slabs is untested.", "warnings": ["Nothing tests how far the two crystals would react in time, or whether this interface could be grown. Other faces, endings or oxygen contents can give very different values."], "caution": "Some of these results are doubtful; see the notes after them.", "substrate": {"formula": "AlF3", "space_group": "R-3c", "lattice_lengths_A": [4.795, 4.795, 12.48], "face": "(01-12)", "cells_in_the_ending": 1, "outer_planes_before_relaxing": "F, F₂ at 1.4 Å, Al₂ at 1.7 Å, F₂ at 2.1 Å (the cut goes through a plane of F₂, and leaves it partly filled, with F)", "on_the_relaxed_bare_face": "each element's outermost atom lies at a depth of 0.0 Å for F and 1.6 Å for Al", "hse06_gap_eV": 10.75, "r2scan_rvv10_gap_without_spin_orbit_coupling_eV": 9.22, "spin_orbit_coupling_included": false, "bare_ionisation_energy_eV": 13.56, "bare_electron_affinity_eV": 2.82}, "film": {"formula": "MgAu", "space_group": "Pm-3m", "lattice_lengths_A": [3.253, 3.253, 3.253], "face": "(110)", "cells_in_the_ending": 1, "outer_planes_before_relaxing": "MgAu, MgAu at 2.3 Å", "on_the_relaxed_bare_face": "each element's outermost atom lies at a depth of 0.0 Å for Mg and 0.1 Å for Au", "note": "The lattice lengths are the unstrained crystal's, and the bare levels the strained film's.", "bare_work_function_eV": 4.04}, "fit": "3 cells of MgAu(110) on 2 of AlF₃(01-12), with [1-10] along [2-1-10], in 47.9 Å² and 126 atoms; the film is strained by +4.2% and +2.4% in the plane and −2.1% along its normal", "values": {"electron_barrier_eV": 2.95, "hole_barrier_eV": 7.8, "work_of_separation_J_per_m2": 0.82, "shortest_distance_across_A": 1.92, "interface_dipole_eV": -1.72}, "standard_errors": {}, "definitions": {"electron_barrier_eV": "The substrate's conduction edge less the Fermi level.", "hole_barrier_eV": "The Fermi level less the substrate's valence edge.", "work_of_separation_J_per_m2": "The energy to part the interface into two relaxed slabs, with the film still strained.", "shortest_distance_across_A": "The shortest distance between an atom of the substrate and one of the film.", "interface_dipole_eV": "How far joining raises the film's levels against the substrate's, from where a common vacuum level puts them."}, "search": ["the learned potential PET-MAD, with D3's dispersion, relaxed 32 placings, and has a work of separation of 1.06 J/m² for this one", "AlF₃ ends, before relaxing and in one cell of its face, in F, F₂ at 1.4 Å, Al₂ at 1.7 Å, F₂ at 2.1 Å (the cut goes through a plane of F₂, and leaves it partly filled, with F)", "MgAu ends, before relaxing and in one cell of its face, in MgAu, MgAu at 2.3 Å"], "other_endings": [], "bonding": "shortest distance across 1.92 Å (Mg–F, the film's atom first); contacts within 1.17 times their covalent radii and 0.7 Å of both atoms' shortest: Mg–F 4.2 per nm² at 1.92–1.93 Å, Au–Al 2.1 per nm² at 2.75 Å", "structure": {"cell_A": [[4.795, 0.0, 0.0], [0.0, 9.994, 0.0], [0.0, 0.0, 44.8]], "symbols": "F F F Al Al F F F F F F Al Al F F F F F F Al Al F F F F F F Al Al F F F F F F Al Al F F F F F F Al Al F F F F F F Al Al F F F F F F Al Al F F F F F F Al Al F F F F F F Al Al F F F F F F Al Al F F F F F F Al Al F F F Mg Au Mg Au Mg Au Mg Au Mg Au Mg Au Mg Au Mg Au Mg Au Mg Au Mg Au Mg Au Mg Au Mg Au Mg Au", "substrate_atoms": 96, "positions_from_the_learned_potential_A": [[4.31, 1.12, 6.52], [1.52, 2.05, 7.9], [1.11, 4.5, 7.85], [0.03, 0.99, 8.1], [2.39, 3.46, 8.45], [3.43, 4.88, 8.56], [3.85, 2.48, 8.61], [1.85, 3.39, 10.1], [0.47, 0.88, 9.96], [3.83, 4.3, 11.39], [3.35, 1.81, 11.4], [2.4, 3.29, 11.8], [0.01, 0.79, 11.72], [0.96, 2.27, 12.11], [1.44, 4.77, 12.11], [4.31, 0.69, 13.49], [2.88, 3.19, 13.49], [1.44, 1.61, 14.87], [0.96, 4.11, 14.87], [4.8, 0.59, 15.22], [2.4, 3.09, 15.22], [3.35, 4.57, 15.57], [3.84, 2.07, 15.57], [1.91, 2.99, 16.95], [0.48, 0.49, 16.95], [3.84, 3.91, 18.33], [3.35, 1.41, 18.33], [2.4, 2.89, 18.68], [4.8, 0.4, 18.68], [0.96, 1.88, 19.03], [1.44, 4.38, 19.03], [4.31, 0.3, 20.41], [2.88, 2.8, 20.41], [1.47, 1.21, 21.8], [0.96, 3.69, 21.82], [0.01, 0.19, 22.08], [2.42, 2.69, 22.13], [3.37, 4.17, 22.53], [3.86, 1.67, 22.52], [1.94, 2.61, 23.94], [0.57, 0.09, 23.81], [3.81, 3.56, 25.45], [3.33, 0.97, 25.28], [2.36, 2.47, 25.68], [0.02, 0.01, 25.44], [0.86, 1.46, 25.98], [1.37, 3.97, 26.08], [2.8, 2.22, 27.35], [4.31, 6.12, 6.52], [1.52, 7.04, 7.9], [1.11, 9.5, 7.85], [0.03, 5.98, 8.1], [2.39, 8.46, 8.45], [3.43, 9.88, 8.56], [3.85, 7.48, 8.61], [1.85, 8.39, 10.1], [0.47, 5.88, 9.96], [3.83, 9.3, 11.39], [3.35, 6.81, 11.4], [2.4, 8.29, 11.8], [0.01, 5.79, 11.72], [0.96, 7.27, 12.11], [1.44, 9.77, 12.11], [4.31, 5.69, 13.49], [2.88, 8.19, 13.49], [1.44, 6.61, 14.87], [0.96, 9.11, 14.87], [4.8, 5.59, 15.22], [2.4, 8.09, 15.22], [3.35, 9.57, 15.57], [3.84, 7.07, 15.57], [1.91, 7.99, 16.95], [0.48, 5.49, 16.95], [3.84, 8.91, 18.33], [3.35, 6.41, 18.33], [2.4, 7.89, 18.68], [4.8, 5.39, 18.68], [0.96, 6.87, 19.03], [1.44, 9.37, 19.03], [4.31, 5.29, 20.41], [2.88, 7.79, 20.41], [1.47, 6.19, 21.82], [0.96, 8.68, 21.82], [0.01, 5.19, 22.09], [2.42, 7.68, 22.13], [3.38, 9.16, 22.54], [3.86, 6.66, 22.53], [1.95, 7.57, 23.95], [0.53, 5.09, 23.85], [3.82, 8.56, 25.37], [3.37, 5.99, 25.46], [2.37, 7.51, 25.7], [0.05, 5.0, 25.5], [0.93, 6.43, 26.05], [1.35, 9.0, 26.02], [2.81, 7.54, 27.39], [2.68, 1.57, 38.28], [0.28, 3.24, 38.17], [0.29, 1.57, 36.02], [2.68, 3.23, 36.01], [2.69, 1.57, 33.77], [0.29, 3.24, 33.77], [0.32, 1.56, 31.5], [2.72, 3.13, 31.5], [2.73, 1.57, 29.19], [0.33, 3.41, 29.46], [2.68, 4.9, 38.28], [0.28, 6.57, 38.17], [0.29, 4.9, 36.02], [2.68, 6.56, 36.01], [2.69, 4.9, 33.77], [0.29, 6.57, 33.77], [0.31, 4.9, 31.64], [2.72, 6.67, 31.51], [2.73, 4.9, 29.42], [0.33, 6.4, 29.47], [2.68, 8.23, 38.28], [0.28, 9.9, 38.17], [0.29, 8.23, 36.02], [2.68, 9.9, 36.01], [2.69, 8.23, 33.77], [0.29, 9.9, 33.77], [0.32, 8.24, 31.51], [2.71, 9.9, 31.47], [2.73, 8.23, 29.21], [0.32, 9.89, 29.36]], "relaxed_positions_A": [[4.31, 1.12, 6.52], [1.52, 2.05, 7.9], [1.11, 4.5, 7.85], [0.03, 0.99, 8.1], [2.39, 3.46, 8.45], [3.43, 4.88, 8.56], [3.85, 2.48, 8.61], [1.85, 3.39, 10.1], [0.47, 0.88, 9.96], [3.83, 4.3, 11.39], [3.35, 1.81, 11.4], [2.4, 3.29, 11.8], [0.01, 0.79, 11.72], [0.96, 2.27, 12.11], [1.44, 4.77, 12.11], [4.31, 0.69, 13.49], [2.88, 3.19, 13.49], [1.44, 1.61, 14.87], [0.96, 4.11, 14.87], [4.8, 0.59, 15.22], [2.4, 3.09, 15.22], [3.35, 4.57, 15.57], [3.84, 2.07, 15.57], [1.91, 2.99, 16.95], [0.48, 0.49, 16.95], [3.84, 3.91, 18.33], [3.35, 1.41, 18.33], [2.4, 2.89, 18.68], [4.8, 0.4, 18.68], [0.96, 1.88, 19.03], [1.44, 4.38, 19.03], [4.31, 0.3, 20.41], [2.88, 2.8, 20.41], [1.44, 1.21, 21.83], [0.95, 3.7, 21.77], [-0.01, 0.2, 22.19], [2.4, 2.7, 22.14], [3.36, 4.19, 22.48], [3.84, 1.7, 22.49], [1.95, 2.65, 23.89], [0.39, 0.11, 23.93], [3.83, 3.57, 25.36], [3.31, 1.02, 25.36], [2.37, 2.52, 25.63], [-0.03, 0.02, 25.8], [0.89, 1.57, 25.9], [1.41, 4.06, 25.96], [2.73, 2.49, 27.34], [4.31, 6.12, 6.52], [1.52, 7.04, 7.9], [1.11, 9.5, 7.85], [0.03, 5.98, 8.1], [2.39, 8.46, 8.45], [3.43, 9.88, 8.56], [3.85, 7.48, 8.61], [1.85, 8.39, 10.1], [0.47, 5.88, 9.96], [3.83, 9.3, 11.39], [3.35, 6.81, 11.4], [2.4, 8.29, 11.8], [0.01, 5.79, 11.72], [0.96, 7.27, 12.11], [1.44, 9.77, 12.11], [4.31, 5.69, 13.49], [2.88, 8.19, 13.49], [1.44, 6.61, 14.87], [0.96, 9.11, 14.87], [4.8, 5.59, 15.22], [2.4, 8.09, 15.22], [3.35, 9.57, 15.57], [3.84, 7.07, 15.57], [1.91, 7.99, 16.95], [0.48, 5.49, 16.95], [3.84, 8.91, 18.33], [3.35, 6.41, 18.33], [2.4, 7.89, 18.68], [4.8, 5.39, 18.68], [0.96, 6.87, 19.03], [1.44, 9.37, 19.03], [4.31, 5.29, 20.41], [2.88, 7.79, 20.41], [1.45, 6.21, 21.77], [0.94, 8.7, 21.82], [0.0, 5.2, 22.1], [2.4, 7.7, 22.14], [3.33, 9.18, 22.49], [3.85, 6.68, 22.48], [1.95, 7.55, 23.87], [0.51, 5.09, 23.81], [3.85, 8.51, 25.35], [3.33, 5.98, 25.33], [2.38, 7.52, 25.62], [0.02, 5.03, 25.49], [0.89, 6.5, 25.91], [1.46, 9.01, 25.89], [2.73, 7.35, 27.31], [2.49, 1.56, 37.96], [0.09, 3.22, 37.85], [0.1, 1.56, 35.71], [2.49, 3.22, 35.7], [2.5, 1.56, 33.46], [0.1, 3.22, 33.46], [0.07, 1.51, 31.14], [2.5, 3.16, 31.18], [2.4, 1.48, 28.94], [0.14, 3.42, 29.17], [2.49, 4.89, 37.96], [0.09, 6.56, 37.85], [0.1, 4.89, 35.71], [2.49, 6.55, 35.7], [2.5, 4.89, 33.46], [0.1, 6.56, 33.46], [0.09, 4.89, 31.35], [2.49, 6.62, 31.18], [2.52, 4.88, 29.01], [0.14, 6.33, 29.14], [2.49, 8.22, 37.96], [0.09, 9.89, 37.85], [0.1, 8.22, 35.71], [2.49, 9.88, 35.7], [2.5, 8.22, 33.46], [0.1, 9.89, 33.46], [0.07, 8.26, 31.13], [2.47, 9.89, 31.21], [2.4, 8.31, 28.95], [-0.07, 9.91, 28.55]], "largest_force_eV_per_A": 0.029}, "notes_on_the_results": {"warnings": ["AlF₃'s bare levels, and so the dipole, are those of its partly filled plane, and may be far from a real surface's. So may the line-up, where the crystals hardly bond."]}, "run_times": ["structure search with the learned potential PET-MAD and D3 (126 atoms): 373 s on 16 vCPUs (AMD EPYC).", "r²SCAN+rVV10 potentials and edges of a bulk crystal in our DFT code (8 atoms): 9 s on 16 vCPUs (AMD EPYC).", "HSE06 band edges of a bulk crystal in our DFT code (8 atoms): 10 s on 16 vCPUs (Intel Xeon).", "r²SCAN+rVV10 relaxation of a slab in our DFT code, 4 runs (30 to 126 atoms): 34 to 627 s each on 16 vCPUs (AMD EPYC, Intel Xeon).", "r²SCAN+rVV10 single point of a slab in our DFT code, 3 runs (30 to 126 atoms): 31 to 480 s each on 16 vCPUs (Intel Xeon)."]}